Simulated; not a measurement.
{"formula": "Cs2NaLuAs2", "space_group": "Ibam", "property": "effective masses", "method": {"name": "r²SCAN+rVV10 without spin–orbit coupling or phonons, as the bare bands' conductivity masses, averaged over each edge's carriers at 300 K", "program": "The DFT code and BoltzTraP2 26.3.1", "known_error": "In our tests against HSE06 with spin–orbit coupling, r²SCAN's mean masses were 8% off for the electrons of 12 semiconductors and 13% off for the holes of nine, which were mostly too light."}, "notes": ["A carrier's mass is the harmonic mean over directions.", "The distance to the next band is the least at one k-point, among the states within 0.1 eV of the edge.", "Coordinates of k are in the reciprocal axes of the conventional cell.", "The remaining notes are on the crystal's structure and ground state.", "The gap in r²SCAN+rVV10 is typically 20 to 30% too narrow, by our tests."], "structure": {"cell": {"a": 7.107, "b": 16.371, "c": 7.018}, "sites": [["Cs", "8j", 0.21, 0.1828, 0], ["Na", "4a", 0, 0, 0.25], ["Lu", "4b", 0.5, 0, 0.25], ["As", "8j", 0.2187, 0.4103, 0]], "relaxed_in": "r²SCAN+rVV10", "starting_structure": "a guess, made by putting other elements into another crystal's structure, and relaxing or resizing it with learned potentials"}, "values": {"electron_mass_mₑ": 0.49, "electron_masses_by_direction_mₑ": {"along c": 0.31, "along a": 0.51, "along b": 1.1}, "electron_density_of_states_mass_mₑ": 0.54, "effective_density_of_conduction_states_at_300_K_per_cm3": 9.9e+18, "conduction_bottom_at": "Γ", "distance_to_the_next_conduction_band_eV": 0.13, "hole_mass_mₑ": 1.3, "hole_masses_by_direction_mₑ": {"along c": 0.7, "along a": 1.1, "along b": 23}, "hole_density_of_states_mass_mₑ": 2.3, "effective_density_of_valence_states_at_300_K_per_cm3": 8.5e+19, "valence_top_at": "near k = (0.52, 0, 0)", "distance_to_the_next_valence_band_eV": 0.45}, "ground_state": {"method": "r²SCAN+rVV10", "program": "dft", "energy_above_hull_meV_per_atom": 0, "magnetic_order": "none"}, "run_times": {"this_property": ["r²SCAN+rVV10 single point with band energies, 6 runs (12 atoms, 32 k-points): from 8 s (bands at 32 k-points) to 35 s (bands at 141 k-points) on 16 vCPUs, summing to 2.2 min.", "r²SCAN+rVV10 single point with band energies (12 atoms, 32 k-points, bands at 1 k-point): 15 s on 4 vCPUs (Intel Xeon).", "BoltzTraP2, band interpolation and Boltzmann transport (12 atoms, 4 bands, 438 irreducible k-points): 11 s on 4 vCPUs (AMD EPYC).", "Together these used 36 vCPU-minutes."]}}